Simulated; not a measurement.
{"series": "The 180° wall on (31-40), an IDB* with a kink every 3½ cells, whose step moves those kinks, in bulk LiI that is strained across its polar axis", "what_changes": "the biaxial strain", "about": "These values are gathered from the members' own records, and the series may have further members that aren't given here. A pair of members is compared in the methods that have both. The methods disagree on it if two put it in opposite orders, each by more than any stated margin, and it's otherwise too close to tell if one is within that margin. Signs are counted likewise. A percentage is null where the mean size is within the margin. Agreement between methods doesn't show that they're right.", "quantities": [{"quantity": "the wall's energy, in mJ/m²", "methods_and_checks": ["Plane-wave PAW DFT at 0 K in the DFT code. r²SCAN+rVV10, r²SCAN and PBEsol each have their own structures, and the LDA and HSE06 are single points on the first's, scaled to their own lattices. No directly measured wall energy was found to check these against."], "members": [{"member": "−3%", "r²SCAN+rVV10": 41.3, "r²SCAN": 34.6, "PBEsol": 34.4, "LDA": 43.3, "HSE06": 32.0}, {"member": "0%", "r²SCAN+rVV10": 31.2, "r²SCAN": 25.8, "PBEsol": 25.6, "LDA": 32.8, "HSE06": 23.7}, {"member": "+3%", "r²SCAN+rVV10": 22.0, "r²SCAN": 18.2, "PBEsol": 17.6, "LDA": 22.8, "HSE06": 16.7}], "agreement": {"margin": 2.0, "all methods": {"on_each_member's_sign": {"agree": 3, "disagree": 0}, "on_each_pair's_order": {"agree": 3, "disagree": 0}}, "r²SCAN against r²SCAN+rVV10": {"on_each_member's_sign": {"agree": 3, "disagree": 0}, "on_each_pair's_order": {"agree": 3, "disagree": 0}, "mean_difference": -5.3, "mean_absolute_difference_as_percent_of_the_mean_size": 16.8, "mean_absolute_difference_in_changes_between_members_as_percent_of_their_mean_size": 15.0}, "PBEsol against r²SCAN+rVV10": {"on_each_member's_sign": {"agree": 3, "disagree": 0}, "on_each_pair's_order": {"agree": 3, "disagree": 0}, "mean_difference": -5.63, "mean_absolute_difference_as_percent_of_the_mean_size": 17.9, "mean_absolute_difference_in_changes_between_members_as_percent_of_their_mean_size": 13.0}, "LDA against r²SCAN+rVV10": {"on_each_member's_sign": {"agree": 3, "disagree": 0}, "on_each_pair's_order": {"agree": 3, "disagree": 0}, "mean_difference": 1.47, "mean_absolute_difference_as_percent_of_the_mean_size": 4.7, "mean_absolute_difference_in_changes_between_members_as_percent_of_their_mean_size": 6.2}, "HSE06 against r²SCAN+rVV10": {"on_each_member's_sign": {"agree": 3, "disagree": 0}, "on_each_pair's_order": {"agree": 3, "disagree": 0}, "mean_difference": -7.37, "mean_absolute_difference_as_percent_of_the_mean_size": 23.4, "mean_absolute_difference_in_changes_between_members_as_percent_of_their_mean_size": 20.7}}}, {"quantity": "the barrier to one step of the whole wall, in mJ/m²", "methods_and_checks": ["Plane-wave PAW DFT at 0 K in the DFT code. r²SCAN+rVV10, r²SCAN and PBEsol each have their own structures, and the LDA and HSE06 are single points on the first's, scaled to their own lattices. These barriers are for a periodic cell, and none has been checked against a measurement. In AlN eight defects' effects on one changed by 100% of their mean size, on average, in a cell of twice the area."], "members": [{"member": "−3%", "r²SCAN+rVV10": 22.0, "r²SCAN": 19.2, "PBEsol": 20.5, "LDA": 24.5, "HSE06": 18.1}, {"member": "0%", "r²SCAN+rVV10": 15.6, "r²SCAN": 14.1, "PBEsol": 14.6, "LDA": 17.1, "HSE06": 13.4}, {"member": "+3%", "r²SCAN+rVV10": 10.6, "r²SCAN": 10.3, "PBEsol": 9.7, "LDA": 11.0, "HSE06": 9.8}], "agreement": {"margin": 2.0, "all methods": {"on_each_member's_sign": {"agree": 3, "disagree": 0}, "on_each_pair's_order": {"agree": 3, "disagree": 0}}, "r²SCAN against r²SCAN+rVV10": {"on_each_member's_sign": {"agree": 3, "disagree": 0}, "on_each_pair's_order": {"agree": 3, "disagree": 0}, "mean_difference": -1.53, "mean_absolute_difference_as_percent_of_the_mean_size": 9.5, "mean_absolute_difference_in_changes_between_members_as_percent_of_their_mean_size": 21.9}, "PBEsol against r²SCAN+rVV10": {"on_each_member's_sign": {"agree": 3, "disagree": 0}, "on_each_pair's_order": {"agree": 3, "disagree": 0}, "mean_difference": -1.13, "mean_absolute_difference_as_percent_of_the_mean_size": 7.1, "mean_absolute_difference_in_changes_between_members_as_percent_of_their_mean_size": 5.3}, "LDA against r²SCAN+rVV10": {"on_each_member's_sign": {"agree": 3, "disagree": 0}, "on_each_pair's_order": {"agree": 3, "disagree": 0}, "mean_difference": 1.47, "mean_absolute_difference_as_percent_of_the_mean_size": 9.1, "mean_absolute_difference_in_changes_between_members_as_percent_of_their_mean_size": 18.4}, "HSE06 against r²SCAN+rVV10": {"on_each_member's_sign": {"agree": 3, "disagree": 0}, "on_each_pair's_order": {"agree": 3, "disagree": 0}, "mean_difference": -2.3, "mean_absolute_difference_as_percent_of_the_mean_size": 14.3, "mean_absolute_difference_in_changes_between_members_as_percent_of_their_mean_size": 27.2}}}]}